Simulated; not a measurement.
{"series": "Ideal strengths of WC-type TaN", "what_changes": "the load", "about": "These values are gathered from the members' own records, and the series may have further members that aren't given here. A pair of members is compared in the methods that have both. The methods disagree on it if two put it in opposite orders, each by more than any stated margin, and it's otherwise too close to tell if one is within that margin. Signs are counted likewise. A percentage is null where the mean size is within the margin. Agreement between methods doesn't show that they're right.", "quantities": [{"quantity": "the peak stress, in GPa", "methods_and_checks": [{"for": ["tension along [0 0 0 1]", "tension along [1 0 -1 0]", "tension along [1 0 -1 1]", "tension along [2 -1 -1 0]", "tension along [2 -1 -1 3]"], "about": "The ideal strength is the first peak of the true stress against the engineering strain, along a path that keeps the cell's periodicity and the symmetry that the load leaves. It is an upper bound for a crystal with no defects, and real ones usually fail far below it. Each functional followed its own path in VASP 6.6.1 (a patched build). On the cases calculated so far, the main method missed its check against published measurements, most of them taken from abstracts or at second hand: the limit in tension should be at least the strength of the best whiskers, nanowires and sheets, and was 2.4 times that at the median of 31 axes. But it was over 10% below in 5, mostly fcc metals along [1 1 0], whose measurements are themselves doubtful. Over all, the order was right in 84% of the pairs whose measurements differ by over 30%."}, {"for": ["compression along [0 0 0 1]", "compression along [1 0 -1 0]", "compression along [2 -1 -1 0]", "uniaxial strain normal to (0 0 0 1)", "uniaxial strain normal to (1 0 -1 0)", "uniaxial strain normal to (1 1 -2 0)", "biaxial tension in (0 0 0 1)", "biaxial tension in (1 0 -1 0)", "biaxial tension in (1 1 -2 0)", "hydrostatic tension"], "about": "The ideal strength is the first peak of the true stress against the engineering strain, along a path that keeps the cell's periodicity and the symmetry that the load leaves. It is an upper bound for a crystal with no defects, and real ones usually fail far below it. Each functional followed its own path in VASP 6.6.1 (a patched build). Values of this sort haven't been checked against measurements."}, {"for": ["shear on (0 0 0 1) along [1 -1 0 0]", "shear on (0 0 0 1) along [2 -1 -1 0]", "shear on (1 0 -1 0) along [-1 2 -1 0]", "shear on (1 0 -1 0) along [0 0 0 1]", "shear on (1 0 -1 1) along [-1 2 -1 0]", "shear on (1 1 -2 0) along [0 0 0 1]", "shear on (1 1 -2 2) along [-1 -1 2 3]", "shear on (1 1 -2 2) along [1 1 -2 -3]"], "about": "The ideal strength is the first peak of the true stress against the engineering strain, along a path that keeps the cell's periodicity and the symmetry that the load leaves. It is an upper bound for a crystal with no defects, and real ones usually fail far below it. Each functional followed its own path in VASP 6.6.1 (a patched build). On the cases calculated so far, the main method missed its check against published measurements, most of them taken from abstracts or at second hand: a crystal's lowest limit in shear differed from the stress at an indenter's first pop-in by 38% (1.9 GPa) at the median of 22 crystals, and was the higher in 12, and the order was right in 83% of the pairs whose measurements differ by over 30%."}], "members": [{"member": "tension along [0 0 0 1]", "note": "In r²SCAN the path becomes unstable at about 15.2% strain and 88.2 GPa, which is 73% of its highest stress, by a soft phonon at Γ. Beyond that the crystal would leave this path. It may fail there, or turn into a less symmetric form that carries more, which wasn't followed.", "r2SCAN": 121.0, "PBEsol": 118.1, "RPBE": 104.8}, {"member": "tension along [1 0 -1 0]", "r2SCAN": 66.9, "PBEsol": 67.1, "RPBE": 58.0}, {"member": "tension along [1 0 -1 1]", "r2SCAN": 38.8, "PBEsol": 38.6, "RPBE": 33.2}, {"member": "tension along [2 -1 -1 0]", "r2SCAN": 67.3, "PBEsol": 64.9, "RPBE": 59.1}, {"member": "tension along [2 -1 -1 3]", "note": "In r²SCAN the path becomes unstable at very roughly 13.1% strain and 46.0 GPa, which is 94% of its highest stress, by a long elastic wave that runs along about (1, 0, 0) in x, y and z and moves the atoms along (0, -0.2, -1). The tests place it only between 45.4 and 48.0 GPa. Beyond that the crystal would leave this path. It may fail there, or turn into a less symmetric form that carries more, which wasn't followed.", "r2SCAN": 48.8, "PBEsol": 48.8, "RPBE": 42.2}, {"member": "compression along [0 0 0 1]", "note": "In r²SCAN the path becomes unstable at about 19.6% strain and 261.9 GPa, which is 74% of its highest stress, by a soft phonon at q = (0, 0, 0.25). Beyond that the crystal would leave this path. It may fail there, or turn into a less symmetric form that carries more, which wasn't followed.", "r2SCAN": 356.1, "PBEsol": 340.0, "RPBE": 319.2}, {"member": "compression along [1 0 -1 0]", "r2SCAN": 109.0, "PBEsol": 103.3, "RPBE": 99.2}, {"member": "compression along [2 -1 -1 0]", "note": "In r²SCAN the path becomes unstable at about 20.9% strain and 259.3 GPa, which is 87% of its highest stress, by a long elastic wave that runs along about (0, 0, 1) in x, y and z and moves the atoms along (0, 1, 0). Beyond that the crystal would leave this path. It may fail there, or turn into a less symmetric form that carries more, which wasn't followed.", "r2SCAN": 296.6, "PBEsol": 281.0, "RPBE": 268.5}, {"member": "shear on (0 0 0 1) along [1 -1 0 0]", "r2SCAN": 29.0, "PBEsol": 28.6, "RPBE": 24.8}, {"member": "shear on (0 0 0 1) along [2 -1 -1 0]", "note": "In r²SCAN the path becomes unstable at about 16.4% strain and 34.0 GPa, which is 84% of its highest stress, by a long elastic wave that runs along about (0, -1, 0) in x, y and z and moves the atoms along (0.7, 0, 0.7). Beyond that the crystal would leave this path. It may fail there, or turn into a less symmetric form that carries more, which wasn't followed.", "r2SCAN": 40.4, "PBEsol": 39.6, "RPBE": 34.7}, {"member": "shear on (1 0 -1 0) along [-1 2 -1 0]", "r2SCAN": 45.2, "PBEsol": 43.0, "RPBE": 40.4}, {"member": "shear on (1 0 -1 0) along [0 0 0 1]", "r2SCAN": 27.5, "PBEsol": 27.1, "RPBE": 23.4}, {"member": "shear on (1 0 -1 1) along [-1 2 -1 0]", "r2SCAN": 31.6, "PBEsol": 31.3, "RPBE": 27.1}, {"member": "shear on (1 1 -2 0) along [0 0 0 1]", "note": "In r²SCAN the path becomes unstable at about 17.2% strain and 34.1 GPa, which is 90% of its highest stress, by a long elastic wave that runs along about (0, -1, 0) in x, y and z and moves the atoms along (0.8, 0, 0.6). Beyond that the crystal would leave this path. It may fail there, or turn into a less symmetric form that carries more, which wasn't followed.", "r2SCAN": 37.7, "PBEsol": 36.7, "RPBE": 32.3}, {"member": "shear on (1 1 -2 2) along [-1 -1 2 3]", "r2SCAN": 74.7, "PBEsol": 73.3, "RPBE": 65.2}, {"member": "shear on (1 1 -2 2) along [1 1 -2 -3]", "r2SCAN": 52.4, "PBEsol": 50.6, "RPBE": 45.7}, {"member": "uniaxial strain normal to (0 0 0 1)", "note": "In r²SCAN the path becomes unstable at about 14.6% strain and 84.4 GPa, which is 72% of its highest stress, by a soft phonon at q = (0, 0.5, 0.5). Beyond that the crystal would leave this path. It may fail there, or turn into a less symmetric form that carries more, which wasn't followed.", "r2SCAN": 116.8, "PBEsol": 113.5, "RPBE": 101.5}, {"member": "uniaxial strain normal to (1 0 -1 0)", "r2SCAN": 65.0, "PBEsol": 65.2, "RPBE": 56.7}, {"member": "uniaxial strain normal to (1 1 -2 0)", "r2SCAN": 72.5, "PBEsol": 71.8, "RPBE": 62.9}, {"member": "biaxial tension in (0 0 0 1)", "note": "In r²SCAN the path becomes unstable at about 15.2% strain and 65.9 GPa, which is 95% of its highest stress, by a soft phonon at q = (0, 0.5, 0.5). Beyond that the crystal would leave this path. It may fail there, or turn into a less symmetric form that carries more, which wasn't followed.", "r2SCAN": 69.5, "PBEsol": 68.5, "RPBE": 60.7}, {"member": "biaxial tension in (1 0 -1 0)", "r2SCAN": 58.2, "PBEsol": 59.1, "RPBE": 51.0}, {"member": "biaxial tension in (1 1 -2 0)", "r2SCAN": 53.6, "PBEsol": 54.3, "RPBE": 46.5}, {"member": "hydrostatic tension", "note": "In r²SCAN the path becomes unstable at about 10.2% strain and 55.4 GPa, which is 93% of its highest stress, by a soft phonon at q = (0, 0.5, 0.5). Beyond that the crystal would leave this path. It may fail there, or turn into a less symmetric form that carries more, which wasn't followed.", "r2SCAN": 59.8, "PBEsol": 59.5, "RPBE": 52.4}], "agreement": {"margin": 0.2, "all methods": {"on_each_member's_sign": {"agree": 23, "disagree": 0}, "on_each_pair's_order": {"agree": 251, "disagree": 2}}, "PBEsol against r2SCAN": {"on_each_member's_sign": {"agree": 23, "disagree": 0}, "on_each_pair's_order": {"agree": 251, "disagree": 2}, "mean_difference": -2.37, "mean_absolute_difference_as_percent_of_the_mean_size": 3.0, "mean_absolute_difference_in_changes_between_members_as_percent_of_their_mean_size": 5.6}, "RPBE against r2SCAN": {"on_each_member's_sign": {"agree": 23, "disagree": 0}, "on_each_pair's_order": {"agree": 253, "disagree": 0}, "mean_difference": -9.95, "mean_absolute_difference_as_percent_of_the_mean_size": 11.8, "mean_absolute_difference_in_changes_between_members_as_percent_of_their_mean_size": 10.1}}}, {"quantity": "the strain at the peak, in per cent", "methods_and_checks": [{"for": ["tension along [0 0 0 1]", "tension along [1 0 -1 0]", "tension along [1 0 -1 1]", "tension along [2 -1 -1 0]", "tension along [2 -1 -1 3]"], "about": "The ideal strength is the first peak of the true stress against the engineering strain, along a path that keeps the cell's periodicity and the symmetry that the load leaves. It is an upper bound for a crystal with no defects, and real ones usually fail far below it. Each functional followed its own path in VASP 6.6.1 (a patched build). On the cases calculated so far, the main method missed its check against published measurements, most of them taken from abstracts or at second hand: the limit in tension should be at least the strength of the best whiskers, nanowires and sheets, and was 2.4 times that at the median of 31 axes. But it was over 10% below in 5, mostly fcc metals along [1 1 0], whose measurements are themselves doubtful. Over all, the order was right in 84% of the pairs whose measurements differ by over 30%."}, {"for": ["compression along [0 0 0 1]", "compression along [1 0 -1 0]", "compression along [2 -1 -1 0]", "uniaxial strain normal to (0 0 0 1)", "uniaxial strain normal to (1 0 -1 0)", "uniaxial strain normal to (1 1 -2 0)", "biaxial tension in (0 0 0 1)", "biaxial tension in (1 0 -1 0)", "biaxial tension in (1 1 -2 0)", "hydrostatic tension"], "about": "The ideal strength is the first peak of the true stress against the engineering strain, along a path that keeps the cell's periodicity and the symmetry that the load leaves. It is an upper bound for a crystal with no defects, and real ones usually fail far below it. Each functional followed its own path in VASP 6.6.1 (a patched build). Values of this sort haven't been checked against measurements."}, {"for": ["shear on (0 0 0 1) along [1 -1 0 0]", "shear on (0 0 0 1) along [2 -1 -1 0]", "shear on (1 0 -1 0) along [-1 2 -1 0]", "shear on (1 0 -1 0) along [0 0 0 1]", "shear on (1 0 -1 1) along [-1 2 -1 0]", "shear on (1 1 -2 0) along [0 0 0 1]", "shear on (1 1 -2 2) along [-1 -1 2 3]", "shear on (1 1 -2 2) along [1 1 -2 -3]"], "about": "The ideal strength is the first peak of the true stress against the engineering strain, along a path that keeps the cell's periodicity and the symmetry that the load leaves. It is an upper bound for a crystal with no defects, and real ones usually fail far below it. Each functional followed its own path in VASP 6.6.1 (a patched build). On the cases calculated so far, the main method missed its check against published measurements, most of them taken from abstracts or at second hand: a crystal's lowest limit in shear differed from the stress at an indenter's first pop-in by 38% (1.9 GPa) at the median of 22 crystals, and was the higher in 12, and the order was right in 83% of the pairs whose measurements differ by over 30%."}], "members": [{"member": "tension along [0 0 0 1]", "note": "In r²SCAN the path becomes unstable at about 15.2% strain and 88.2 GPa, which is 73% of its highest stress, by a soft phonon at Γ. Beyond that the crystal would leave this path. It may fail there, or turn into a less symmetric form that carries more, which wasn't followed.", "r2SCAN": 32.5, "PBEsol": 32.5, "RPBE": 30.0}, {"member": "tension along [1 0 -1 0]", "r2SCAN": 20.0, "PBEsol": 20.0, "RPBE": 18.8}, {"member": "tension along [1 0 -1 1]", "r2SCAN": 11.7, "PBEsol": 11.5, "RPBE": 11.3}, {"member": "tension along [2 -1 -1 0]", "r2SCAN": 25.0, "PBEsol": 25.0, "RPBE": 25.0}, {"member": "tension along [2 -1 -1 3]", "note": "In r²SCAN the path becomes unstable at very roughly 13.1% strain and 46.0 GPa, which is 94% of its highest stress, by a long elastic wave that runs along about (1, 0, 0) in x, y and z and moves the atoms along (0, -0.2, -1). The tests place it only between 45.4 and 48.0 GPa. Beyond that the crystal would leave this path. It may fail there, or turn into a less symmetric form that carries more, which wasn't followed.", "r2SCAN": 17.5, "PBEsol": 17.5, "RPBE": 17.5}, {"member": "compression along [0 0 0 1]", "note": "In r²SCAN the path becomes unstable at about 19.6% strain and 261.9 GPa, which is 74% of its highest stress, by a soft phonon at q = (0, 0, 0.25). Beyond that the crystal would leave this path. It may fail there, or turn into a less symmetric form that carries more, which wasn't followed.", "r2SCAN": 25.0, "PBEsol": 25.0, "RPBE": 25.0}, {"member": "compression along [1 0 -1 0]", "r2SCAN": 16.6, "PBEsol": 16.6, "RPBE": 16.6}, {"member": "compression along [2 -1 -1 0]", "note": "In r²SCAN the path becomes unstable at about 20.9% strain and 259.3 GPa, which is 87% of its highest stress, by a long elastic wave that runs along about (0, 0, 1) in x, y and z and moves the atoms along (0, 1, 0). Beyond that the crystal would leave this path. It may fail there, or turn into a less symmetric form that carries more, which wasn't followed.", "r2SCAN": 22.8, "PBEsol": 22.7, "RPBE": 22.6}, {"member": "shear on (0 0 0 1) along [1 -1 0 0]", "r2SCAN": 15.9, "PBEsol": 15.4, "RPBE": 15.2}, {"member": "shear on (0 0 0 1) along [2 -1 -1 0]", "note": "In r²SCAN the path becomes unstable at about 16.4% strain and 34.0 GPa, which is 84% of its highest stress, by a long elastic wave that runs along about (0, -1, 0) in x, y and z and moves the atoms along (0.7, 0, 0.7). Beyond that the crystal would leave this path. It may fail there, or turn into a less symmetric form that carries more, which wasn't followed.", "r2SCAN": 24.5, "PBEsol": 24.5, "RPBE": 24.5}, {"member": "shear on (1 0 -1 0) along [-1 2 -1 0]", "r2SCAN": 28.0, "PBEsol": 28.0, "RPBE": 28.0}, {"member": "shear on (1 0 -1 0) along [0 0 0 1]", "r2SCAN": 15.4, "PBEsol": 15.0, "RPBE": 15.0}, {"member": "shear on (1 0 -1 1) along [-1 2 -1 0]", "r2SCAN": 17.5, "PBEsol": 17.5, "RPBE": 17.5}, {"member": "shear on (1 1 -2 0) along [0 0 0 1]", "note": "In r²SCAN the path becomes unstable at about 17.2% strain and 34.1 GPa, which is 90% of its highest stress, by a long elastic wave that runs along about (0, -1, 0) in x, y and z and moves the atoms along (0.8, 0, 0.6). Beyond that the crystal would leave this path. It may fail there, or turn into a less symmetric form that carries more, which wasn't followed.", "r2SCAN": 24.5, "PBEsol": 23.0, "RPBE": 23.2}, {"member": "shear on (1 1 -2 2) along [-1 -1 2 3]", "r2SCAN": 28.0, "PBEsol": 28.0, "RPBE": 28.0}, {"member": "shear on (1 1 -2 2) along [1 1 -2 -3]", "r2SCAN": 24.5, "PBEsol": 24.5, "RPBE": 24.5}, {"member": "uniaxial strain normal to (0 0 0 1)", "note": "In r²SCAN the path becomes unstable at about 14.6% strain and 84.4 GPa, which is 72% of its highest stress, by a soft phonon at q = (0, 0.5, 0.5). Beyond that the crystal would leave this path. It may fail there, or turn into a less symmetric form that carries more, which wasn't followed.", "r2SCAN": 33.0, "PBEsol": 33.0, "RPBE": 33.0}, {"member": "uniaxial strain normal to (1 0 -1 0)", "r2SCAN": 18.0, "PBEsol": 18.0, "RPBE": 18.0}, {"member": "uniaxial strain normal to (1 1 -2 0)", "r2SCAN": 27.0, "PBEsol": 27.0, "RPBE": 27.0}, {"member": "biaxial tension in (0 0 0 1)", "note": "In r²SCAN the path becomes unstable at about 15.2% strain and 65.9 GPa, which is 95% of its highest stress, by a soft phonon at q = (0, 0.5, 0.5). Beyond that the crystal would leave this path. It may fail there, or turn into a less symmetric form that carries more, which wasn't followed.", "r2SCAN": 22.0, "PBEsol": 20.0, "RPBE": 20.0}, {"member": "biaxial tension in (1 0 -1 0)", "r2SCAN": 16.0, "PBEsol": 16.0, "RPBE": 15.0}, {"member": "biaxial tension in (1 1 -2 0)", "r2SCAN": 12.0, "PBEsol": 12.0, "RPBE": 12.0}, {"member": "hydrostatic tension", "note": "In r²SCAN the path becomes unstable at about 10.2% strain and 55.4 GPa, which is 93% of its highest stress, by a soft phonon at q = (0, 0.5, 0.5). Beyond that the crystal would leave this path. It may fail there, or turn into a less symmetric form that carries more, which wasn't followed.", "r2SCAN": 16.0, "PBEsol": 16.0, "RPBE": 16.0}], "agreement": {"margin": 2.0, "all methods": {"on_each_member's_sign": {"agree": 23, "disagree": 0}, "on_each_pair's_order": {"agree": 201, "disagree": 0, "too_close_to_tell": 52}}, "PBEsol against r2SCAN": {"on_each_member's_sign": {"agree": 23, "disagree": 0}, "on_each_pair's_order": {"agree": 205, "disagree": 0, "too_close_to_tell": 48}, "mean_difference": -0.204, "mean_absolute_difference_as_percent_of_the_mean_size": 1.0, "mean_absolute_difference_in_changes_between_members_as_percent_of_their_mean_size": 5.3}, "RPBE against r2SCAN": {"on_each_member's_sign": {"agree": 23, "disagree": 0}, "on_each_pair's_order": {"agree": 201, "disagree": 0, "too_close_to_tell": 52}, "mean_difference": -0.422, "mean_absolute_difference_as_percent_of_the_mean_size": 2.0, "mean_absolute_difference_in_changes_between_members_as_percent_of_their_mean_size": 9.5}}}]}